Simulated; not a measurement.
{"formula": "BaCu4P10", "space_group": "R3m", "property": "band gap", "method": {"name": "HSE06, without phonons or spin–orbit coupling, but for the values that name the coupling", "program": "dft", "known_error": "In our tests on 80 compounds of Cu or Ag, HSE06 missed the measured gap by 0.35 eV on average, and was usually too narrow."}, "notes": ["The change that spin–orbit coupling makes to the gap is from HSE06 made self-consistent with it."], "values": {"band_gap_eV": 0.7, "gap_type": "direct", "valence_top_at": "Γ", "conduction_bottom_at": "Γ", "least_direct_gap_eV": 0.7, "band_gap_with_spin_orbit_eV": 0.7, "least_direct_gap_with_spin_orbit_eV": 0.7}, "structure": {"cell": {"a": 7.417, "c": 17.989}, "sites": [["Ba", "3a", 0, 0, 0], ["Cu", "3a", 0, 0, 0.4749], ["Cu", "9b", 0.21, 0.79, 0.9207], ["P", "3a", 0, 0, 0.6017], ["P", "9b", 0.166, 0.834, 0.8022], ["P", "9b", 0.1709, 0.8291, 0.435], ["P", "9b", 0.1727, 0.8273, 0.312]], "relaxed_in": "r²SCAN", "starting_structure": "a guess, made by putting other elements into another crystal's structure, and relaxing or resizing it with learned potentials"}, "ground_state": {"method": "r²SCAN", "program": "dft", "energy_above_hull_meV_per_atom": 15, "band_gap_eV": 0.2, "magnetic_order": "none"}, "run_times": {"this_property": ["HSE06 single point with band energies, 4 runs (15 atoms): from 29 s (4×4×4 k-mesh, bands at 1 k-point) to 51 s (4×4×4 k-mesh, bands at 3 k-points) on 16 vCPUs (AMD EPYC), summing to 2.4 min.", "r²SCAN+SOC single point with band energies (15 atoms, 50 k-points, with a search for the band edges over many further k-points): 16 s on 16 vCPUs (AMD EPYC).", "HSE06+SOC single point (15 atoms, 3×3×3 k-mesh): 1.9 min on 16 vCPUs (AMD EPYC).", "HSE06+SOC single point with band energies (15 atoms, 3×3×3 k-mesh, bands at 3 k-points): 2.8 min on 32 vCPUs (AMD EPYC).", "Together these used 2.7 vCPU-hours."]}}